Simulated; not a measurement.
{"series": "Core-level shifts of the host's atoms around a guest on a site of P next to Sn on a site of In in zinc-blende InP", "what_changes": "the guest and the charge, and with them at times the shape or the kind of site", "about": "These values are gathered from the members' own records, and the series may have further members that aren't given here. A pair of members is compared in the methods that have both. The methods disagree on it if two put it in opposite orders, each by more than any stated margin, and it's otherwise too close to tell if one is within that margin. Signs are counted likewise. A percentage is null where the mean size is within the margin. Agreement between methods doesn't show that they're right.", "quantities": [{"quantity": "the In 3d shift of the defect's own In, or else of the one whose bonds it changes most, or if our count of bonds finds none, of the one within 5.5 Å that has the largest initial-state shift, against its own site in the perfect crystal (or, if it's on none, the mean of the sites), in eV", "methods_and_checks": ["Each is a ΔSCF shift in VASP, with a whole core hole, on r²SCAN's structure in a cell of 216 sites, and is positive for a higher binding energy. A small v is a vacancy. This method missed its lab check: r²SCAN's shifts of hosts' atoms were a mean 56% off those measured for the same bonds at surfaces, at interfaces and in films, mostly too large at charged defects and too small at neutral ones, and its shifts of guests were 89% off. That of Si–H in silicon had the wrong sign, and no metal's line was checked. With one k-point, atoms that should be alike beside a deep defect in silicon can differ in their places and shifts, and the most shifted of them is the one given. This host's narrow gap probably gives it the same error."], "members": [{"member": "C_P–Sn_In(0)", "note": "The In is on or near a site of its own, 2.3 Å from the nearest part of the defect, and has 1 C at 2.27 Å and 3 P at 2.59 to 2.60 Å.", "r²SCAN": -0.13, "HSE06": -0.14, "PBEsol": -0.12}, {"member": "O_P–Sn_In(0)", "note": "The In is on or near a site of its own, 2.2 Å from the nearest part of the defect, and has 1 O at 2.17 Å and 3 P at 2.55 to 2.59 Å.", "r²SCAN": 0.18, "HSE06": 0.2, "PBEsol": 0.14}], "agreement": {"margin": 0.1, "all methods": {"on_each_member's_sign": {"agree": 2, "disagree": 0}, "on_each_pair's_order": {"agree": 1, "disagree": 0}}, "HSE06 against r²SCAN": {"on_each_member's_sign": {"agree": 2, "disagree": 0}, "on_each_pair's_order": {"agree": 1, "disagree": 0}, "mean_difference": 0.005, "mean_absolute_difference_as_percent_of_the_mean_size": 9.7, "mean_absolute_difference_in_changes_between_members_as_percent_of_their_mean_size": 9.7}, "PBEsol against r²SCAN": {"on_each_member's_sign": {"agree": 2, "disagree": 0}, "on_each_pair's_order": {"agree": 1, "disagree": 0}, "mean_difference": -0.015, "mean_absolute_difference_as_percent_of_the_mean_size": 16.1, "mean_absolute_difference_in_changes_between_members_as_percent_of_their_mean_size": 16.1}}}]}